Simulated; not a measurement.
{"formula": "KBiTe2O8", "space_group": "C2/c", "property": "Bader charges", "method": {"name": "r²SCAN, with Bader's analysis of the density", "program": "our DFT code", "known_error": "In our tests on over 100 crystals, our DFT code's and VASP's mean charges of an element differed by 0.01 e in the median, and by about 0.3 e at most, in perchlorates, where our DFT code's match a calculation with all the electrons."}, "notes": ["A Bader charge is not an oxidation state: in a salt it's usually smaller, and in an alloy it also counts how the atoms share the space.", "Our own script averages the atoms' charges, and gives any maximum of the density on a bond between two like atoms of a non-metal or metalloid to those atoms.", "The values leave out spin–orbit coupling.", "The remaining notes are on the crystal's structure and ground state.", "With spin–orbit coupling a gap in r²SCAN is usually too narrow, so it needn't be nearer the real one than the gap without."], "values": {"mean_charges_e": {"K": 0.88, "Bi": 2.12, "Te": 3.42, "O": -1.23}, "mean_basin_volumes_Å3": {"K": 19.3, "Bi": 17.6, "Te": 8.8, "O": 14.2}}, "structure": {"cell": {"a": 10.723, "b": 11.182, "c": 7.317, "beta": 130.04}, "sites": [["K", "4e", 0, 0.2131, 0.25], ["Bi", "4e", 0, 0.8008, 0.25], ["Te", "8f", 0.19, 0.4903, 0.695], ["O", "8f", 0.0194, 0.3943, 0.9731], ["O", "8f", 0.129, 0.087, 0.6756], ["O", "8f", 0.1871, 0.4363, 0.4372], ["O", "8f", 0.2117, 0.1526, 0.1422]], "relaxed_in": "r²SCAN", "starting_structure": "a guess, made by putting other elements into another crystal's structure, and relaxing or resizing it with learned potentials"}, "ground_state": {"method": "r²SCAN", "program": "our DFT code", "energy_above_hull_meV_per_atom": 0, "magnetic_order": "none"}, "notes_on_the_results": {"notes": ["The remaining notes are on the crystal's structure and ground state.", "Without spin–orbit coupling, a wide gap in r²SCAN of an oxide of Bi is typically within about 10% of the measured edge of absorption."]}, "run_times": {"this_property": ["Our DFT code, r²SCAN single point with Bader charges (24 atoms, 5×5×5 k-mesh): 18 s on 16 vCPUs (Intel Xeon)."]}}